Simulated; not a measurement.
{"reaction": "Ga(CH3)3 + SiF2 → Ga(SiF2CH3)(CH3)2", "what": "Insertion in the gas: SiF2 inserts into the Ga–CH3 bond.", "about": "One reaction of two uncharged molecules in the gas. The first is a precursor for atomic layer or chemical vapour deposition, a fragment of one or the product of its earlier exchanges, and the other a co-reactant, etchant, by-product or radical that it may meet. Such reactions run where doses overlap, and are only analogues of those on a surface. The reaction was listed by rule, so the same pair may react faster in another way, and its molecules may never have been made. Each is taken as a monomer, though some, such as BH3 and many of Al's, dimerise. Formulas show which atoms are joined, and no multiple bonds.", "method": {"program": "PySCF 2.15.1, in Gaussian basis sets with density fitting. Elements beyond Kr have scalar-relativistic core potentials, and lighter ones no relativity.", "search": "The learned potential OrbMol-v2 searched each molecule's shapes, conformers and spins. It sought the path from random guesses with the bonds half made, and by drawing the free molecules together, and followed each saddle down on both sides. Isomers of one complex are taken to interconvert freely.", "structures": "The lowest few forms of each molecule and the lowest path's saddles were relaxed in ωB97X-D3(BJ), in def2-TZVP with def2-SVP on C and H. So were that path's intermediates, and the reactants' complex and the deepest one where the potential binds them by over 34 kJ/mol, in one whole spin. That functional also gave the harmonic vibrations (by finite differences), the dipoles, the Mayer bond orders and the Hirshfeld charges, whose free atoms are spherical, spin-restricted Hartree–Fock ones.", "energies": "Single points on those structures in def2-TZVPD, with no counterpoise correction. ωB97M-V is the main method, and each molecule has the spin that is lowest in it. Open shells are unrestricted, and so is a singlet saddle, pair's complex or molecule with a partly filled d shell, where ωB97X-D3(BJ) finds that lower. Those states were tested for stability only in that functional, from which the others start. The d⁰ molecules of Cr, Ru and Os were tested too, unless a doubt says otherwise, but are taken as open shells only where all four functionals prefer that by 8 kJ/mol or more, since exact exchange favours it. Other singlet molecules are restricted and untested. r²SCAN has no exact exchange, and usually puts barriers too low. Spin–orbit coupling is left out, but for the levels of free O, OH and halogen atoms, which are from separate first-order PBE0 runs in our DFT code.", "CCSD(T)": "On restricted Hartree–Fock orbitals with a frozen core, in def2-TZVPP, plus MP2's change on going to def2-QZVPP. It isn't extrapolated to a complete basis. Transition metals' outer s and p shells, and the d shells of Ga to Br and In to I, are correlated in these valence bases with no counterpoise correction, which overbinds their saddles and complexes (by up to 26 kJ/mol, or 39%, in a few tests in MP2).", "thermal_terms": "Ideal gases at 1 bar, of rigid rotors with unscaled harmonic vibrations, each in one conformer. The entropy of modes under about 100 cm⁻¹ is damped by Grimme's formula. All the methods share these terms.", "rates": "Transition-state theory from the free reactants over each saddle, with Eckart's tunnelling. That is in series with their meeting, as hard spheres 5 Å across, and with the products' parting, by detailed balance with such a meeting (or for a single product, with its falling apart at kT/h). They're forward rates, in the limit of high pressure, with any complex in a steady state. An error of 10 kJ/mol changes one eightfold at 300 °C. The shared entropies' error can be tenfold too, and isn't in the spread."}, "known_errors": ["Against measurements on small molecules, ωB97M-V missed three of our five marks. Its reaction enthalpies are off by 7 kJ/mol on average (8%) in 27 cases with no transition metal, which passed, and by 20 (24%) in 14 with one, which missed. Its 16 rates of abstraction are off threefold on average, which passed. Its 12 other rates are off twentyfold, and their changes between like cases by 106%, which missed. The worst are its only two of transition metals: Ti(NMe2)4 with NH3 is ten million times too slow, for no known reason, and Fe(CO)4 with H2, which changes spin, 20,000 times too fast. Its 20 activation energies are off by 7 kJ/mol (42%), which missed. In that order CCSD(T), which lacks that Ti case, is off by 6%, 16%, elevenfold, eightfold and 21%. Four more cases have no calculated rate. Nearly all the rates are of silanes and germanes, and none is of Mo, W, Ru, Rh or Ir, nor of an exchange between centres, a silylation, an addition to an oxo or a transfer of O.", "In 47 random cases with a rate, most of them small, a separate search from other random starts gave one over ten times higher in 1 (2%), by 300,000 times, and over ten times lower in 2.", "DFT refines only the potential's lowest saddle for a stage, unless that fails. "], "molecules": {"Ga(CH3)3": {"spin": "singlet", "reacting_bonds": ["Ga–C 1.97 Å, order 1.03"], "charges_e": ["Ga +0.52"], "dipole_D": 0.0, "symmetry_number": 6}, "SiF2": {"spin": "singlet", "dipole_D": 1.09, "symmetry_number": 2}, "Ga(SiF2CH3)(CH3)2": {"spin": "singlet", "reacting_bonds": ["Ga–Si 2.41 Å, order 0.90", "Si–C 1.85 Å, order 1.12"], "charges_e": ["Ga +0.43", "Si +0.36"], "dipole_D": 2.52, "symmetry_number": 1}}, "the_parted_bond_in_the_product": "Ga–C 3.68 Å, order 0.00", "reaction_enthalpy_at_298_K_kJ_mol": {"ωB97M-V": -144.6, "PW6B95-D3(BJ)": -156.7, "PBE0-D3(BJ)": -172.0, "r²SCAN-D4": -175.9, "CCSD(T)": -153.2, "range": "31.3 kJ/mol, 20% of their mean size", "signs": "agree"}, "of_which_zero_point_kJ_mol": 9.1, "reaction_entropy_at_298_K_J_mol_K": -145.3, "ωB97M-V_reaction_free_energy_at_1_bar_kJ_mol": {"100 °C": -89.9, "200 °C": -74.8, "300 °C": -59.8, "400 °C": -45.0}, "paths": [{"whole_spin": "singlet", "tries": 64, "path": "The lowest found. A lower one may exist.", "stages": [{"no_barrier": "On the potential the free reactants can fall together into the product with no barrier. ωB97X-D3(BJ) single points at 26 places on that approach, from +2 to -189 kJ/mol over those molecules in their lowest spins, show none over 4 kJ/mol, though one between two of them wouldn't show, and that functional and basis tend to bind more than ωB97M-V does."}]}], "rates": {"no_saddle": "The methods enter only by the reaction's free energy, so their agreement says nothing of the rate's error.", "°C": [100, 200, 300, 400], "log10_rate_constant_cm3_per_molecule_and_s": {"hard spheres": [-9.5, -9.4, -9.4, -9.3]}, "ωB97M-V_log10_chance_per_collision": [0.0, 0.0, 0.0, 0.0], "ωB97M-V_limited_at_300_°C_by": "the reactants' meeting, so this is only a ceiling, and the need to line up can make the real rate far lower"}, "doubts": ["A single product has to lose its energy in collisions, so at a reactor's low pressure the rate can be far lower, or the product may fall apart in another way."], "run_times": ["search over shapes, conformers and spins, with the learned potential OrbMol-v2, 3 runs (3 to 16 atoms): 10 to 32 s each on 4 vCPUs (AMD EPYC, Intel Xeon).", "ωB97X-D3(BJ) relaxations and vibrations, and single points in four functionals, in PySCF, 2 runs (3 to 13 atoms): 40 to 341 s each on 4 vCPUs (AMD EPYC, Intel Xeon).", "ωB97X-D3(BJ) relaxations and vibrations, and single points in four functionals, in PySCF (16 atoms): 1,068 s on 8 vCPUs (AMD EPYC).", "search for a reaction's path, with the learned potential OrbMol-v2 (16 atoms): 433 s on 16 vCPUs (AMD EPYC).", "ωB97X-D3(BJ) single points along a path, in PySCF (16 atoms): 279 s on 8 vCPUs (AMD EPYC).", "CCSD(T) in a triple-zeta basis, and MP2 in that and a quadruple-zeta one, in PySCF (13 atoms): 567 s on 8 vCPUs (Intel Xeon).", "CCSD(T) in a triple-zeta basis, and MP2 in that and a quadruple-zeta one, in PySCF (3 atoms): 43 s on 4 vCPUs (AMD EPYC).", "CCSD(T) in a triple-zeta basis, and MP2 in that and a quadruple-zeta one, in PySCF (16 atoms): 1,825 s on 32 vCPUs (AMD EPYC)."]}